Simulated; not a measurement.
{"property": "nucleation of a metal on a surface: a small cluster, flat against heaped", "metal": "Zn", "atoms": 6, "substrate": "bare RuAl(110)", "series": ["Zn clusters on bare RuAl(110), by the number of atoms", "Clusters of 6 atoms on bare RuAl(110), by the metal", "Clusters of 6 Zn atoms, by the substrate"], "slab": "The slab was cut from the bulk crystal, with 4 atomic layers. The lowest 2 are held at the bulk's places. Its cell has 64 atoms. In r²SCAN+rVV10 this slab is slightly lower with weak magnetic moments, which may be an artefact of the functional.", "method": "Plane-wave PAW DFT, with a dipole correction, a 3×3 k-mesh and 0.15 eV of Gaussian smearing, from which the energies are extrapolated to none. PBEsol (cutoff 420 eV) chose the structures. r²SCAN+rVV10 (450 eV) and RPBE (420 eV) relaxed those again wherever they give a value, with no wider search. All are on r²SCAN+rVV10's lattice. In the DFT code each final energy had a search for lower electronic states with collinear spins, which doesn't try every magnetic order. There is no spin–orbit, zero-point or thermal term, and no vibrations were calculated. The free atom is in each method's lowest state, which needn't be the real atom's.", "search": "The learned potentials PET-MAD-S v1.6.0 and PET-OMat-S v1.0.0 (with D3) and a third one relaxed 490 random, grown and altered starts, and any that split or came within 4.3 Å of its periodic image was dropped. PBEsol at 420 eV on a 2×2 k-mesh shifted off Γ began to relax 19 of their low structures, and went on with 4, of which 2 had the full settings. A potential also chose some of the relaxations' steps, but every structure here ends on DFT's own forces (at most 0.06 eV/Å, or 0.08 in the other relaxed methods).", "definitions": "A cluster is heaped if an atom sits on top of others, or stands over 1.2 Å above one and clearly further from the slab, so an upright one counts. Any other is called flat, and can be tilted, puckered or even three-dimensional. Either may be a saddle. One under which a bond of the slab has parted counts apart, as reacted. Reactions, alloying and defects weren't searched for. But for their difference, the energies are of the lower of flat and heaped, and a positive binding is a gain.", "known_errors": "This method missed our own marks against measurements. In r²SCAN+rVV10, dimers' binding on metals had a median error of 47% (0.09 eV; always guessing the measured median gives 34%), too strong in 6 of 14, with the right sign in 10 of 11 changes over 0.1 eV. Lone atoms' binding, nearly all on metals, had a median error of 26% (0.53 eV; always guessing the measured median gives 15%), too strong in 21 of 26, with the right sign in 48 of 62 changes over 0.1 eV. Whether the flat cluster of six is the lower gave the observed wetting in 50 of 59 pairs, and wrongly said 'wets' in 9 and 'does not wet' in 0, while guessing that metals alone are wetted gets 50. No nitride, silica or passivated face was among these. A search of twice the effort from another seed, on 25 random pairs of this sort, ended over 0.1 eV lower for 8 of 129 structures and as much higher for 1 (by at most 1.2 eV, or 11% of that one's binding against free atoms). It found 6 forms that the first hadn't, and missed 3. With a denser mesh (and a metal one layer thicker) or a wider sheet, the binding per atom of 12 clusters of four against free atoms moved by at most 0.09 eV (2%). Heaped less flat moved by at most 0.11 eV (10% of its mean size), but for one case whose new search missed the lowest heap, by 2.0 eV.", "doubts": ["Some of these results are doubtful; see the notes after them."], "energies_eV": {"heaped less flat, for the whole cluster (positive if flat is lower)": {"PBEsol": 1.78, "r²SCAN+rVV10": 1.95, "RPBE": 1.56}, "binding per atom, against lone adatoms": {"PBEsol": 0.14, "r²SCAN+rVV10": 0.2, "RPBE": 0.1}, "binding of the last atom, against a lone adatom": {"PBEsol": 0.25, "r²SCAN+rVV10": 0.33, "RPBE": 0.2}, "energy per atom over the bulk metal": {"PBEsol": -0.5, "r²SCAN+rVV10": -0.5, "RPBE": -0.53}, "binding per atom, against free atoms": {"PBEsol": 2.08, "r²SCAN+rVV10": 2.19, "RPBE": 1.27}, "binding against two clusters, of 4 and 2 atoms": {"PBEsol": 0.34, "r²SCAN+rVV10": 0.45, "RPBE": 0.29}, "binding against two clusters, of 3 and 3 atoms": {"PBEsol": -0.12, "r²SCAN+rVV10": 0.02, "RPBE": -0.2}}, "agreement_on_the_sign": {"heaped less flat, for the whole cluster (positive if flat is lower)": "all 3 methods agree", "binding per atom, against lone adatoms": "all 3 methods agree"}, "structures_in_PBEsol": {"surface_cell_ang": [[11.91, 0.0], [-5.95, 8.42]], "flat": {"shape": "planar", "raised_atoms": 0, "distances_between_neighbours_ang": [2.58, 2.59, 2.8, 2.85, 2.94], "each_atom's_nearest_in_the_slab_ang": ["Al 2.51, Al 2.64, Ru 2.68, Ru 2.70", "Ru 2.44, Ru 2.53", "Ru 2.44, Ru 2.48", "Ru 2.46, Ru 2.51", "Ru 2.46, Ru 2.47", "Ru 2.43, Ru 2.49"], "heights_over_the_clean_slab's_highest_atom_but_H_ang": [1.91, 2.0, 1.94, 1.99, 1.99, 1.97], "largest_move_of_a_slab_atom_but_H_ang": 0.19, "bader_charge_e": 0.35, "atoms'_Hirshfeld_moments_muB": [0.0, 0.0, 0.0, 0.0, 0.0, 0.0], "moment_of_the_cell_muB": 0.0, "work_function_eV": 4.01, "binding_within_the_cluster_lifted_off_and_frozen_eV": 0.99, "binding_of_that_frozen_cluster_to_the_slab_eV": 11.51, "distance_to_its_periodic_image_ang": 4.4, "atoms_from_its_middle_ang": ["Zn -3.33 -0.34 -0.06", "Zn -1.60 1.56 0.03", "Zn 1.21 -2.42 -0.02", "Zn -1.63 -2.28 0.02", "Zn 1.20 1.72 0.02", "Zn 4.15 1.76 0.00"], "nearest_slab_atoms_ang": ["Ru 2.70 1.78 -1.95", "Ru -0.23 -2.48 -1.99", "Ru -0.22 1.79 -1.98", "Ru 2.79 -2.46 -1.94", "Ru 5.71 1.78 -1.94", "Ru -3.30 -2.36 -1.85", "Al -4.87 -0.36 -2.04", "Ru -3.29 1.66 -1.85", "Al -1.66 -0.34 -2.10", "Al 1.26 -0.36 -2.01", "Al 4.21 -0.33 -1.96", "Al 1.28 -4.59 -1.93", "Al 4.18 3.90 -1.96", "Al 1.25 3.92 -1.95", "Al -1.80 3.80 -1.93"]}, "heaped": {"shape": "three-dimensional", "raised_atoms": 1, "distances_between_neighbours_ang": [2.49, 2.58, 2.58, 2.58, 2.6, 2.64, 2.65, 3.3], "each_atom's_nearest_in_the_slab_ang": ["Ru 2.47, Ru 2.57", "Al 2.65, Al 2.65, Ru 2.70, Ru 2.88", "Ru 2.42, Ru 2.54", "Ru 2.42, Ru 2.54", "Ru 3.94", "Ru 2.47, Ru 2.57"], "heights_over_the_clean_slab's_highest_atom_but_H_ang": [2.0, 2.0, 1.97, 1.97, 3.93, 2.0], "largest_move_of_a_slab_atom_but_H_ang": 0.17, "bader_charge_e": 0.27, "atoms'_Hirshfeld_moments_muB": [0.0, 0.0, 0.0, 0.0, 0.0, 0.0], "moment_of_the_cell_muB": 0.0, "work_function_eV": 4.19, "binding_within_the_cluster_lifted_off_and_frozen_eV": 2.02, "binding_of_that_frozen_cluster_to_the_slab_eV": 8.7, "distance_to_its_periodic_image_ang": 5.1, "atoms_from_its_middle_ang": ["Zn -1.65 1.76 -0.31", "Zn 0.01 -0.31 -0.31", "Zn 1.74 -2.22 -0.34", "Zn -1.74 -2.22 -0.34", "Zn -0.01 1.25 1.62", "Zn 1.65 1.75 -0.31"], "nearest_slab_atoms_ang": ["Ru 3.11 -2.36 -2.33", "Ru -3.11 -2.36 -2.33", "Ru -3.08 1.89 -2.32", "Ru 3.09 1.89 -2.32", "Ru 0.00 -2.26 -2.19", "Ru 0.00 1.79 -2.28", "Al 1.63 -0.23 -2.40", "Al -1.63 -0.23 -2.40", "Al -1.49 -4.38 -2.28", "Al 1.49 -4.38 -2.28", "Al -1.47 3.91 -2.27", "Al 1.48 3.91 -2.27"]}}, "lone_adatom": {"binding_against_the_free_atom_eV": {"PBEsol": 1.94, "r²SCAN+rVV10": 1.99, "RPBE": 1.17}, "in_PBEsol": {"each_atom's_nearest_in_the_slab_ang": ["Ru 2.47, Ru 2.47"], "heights_over_the_clean_slab's_highest_atom_but_H_ang": [1.94], "largest_move_of_a_slab_atom_but_H_ang": 0.05, "bader_charge_e": 0.11, "atoms'_Hirshfeld_moments_muB": [0.0], "moment_of_the_cell_muB": 0.0, "work_function_eV": 4.55}}, "free_atom's_unpaired_electrons": {"PBEsol": 0.0, "r²SCAN+rVV10": 0.0, "RPBE": 0.0}, "bulk_metal_cohesive_energy_eV": {"PBEsol": 1.58, "r²SCAN+rVV10": 1.69, "RPBE": 0.74}, "clean_slab_in_PBEsol": {"work_function_eV": 4.78}, "other_runs": "Those of the lone adatom, the clean slab and the other references are in this pair's record of two atoms, and each smaller cluster's in its own.", "notes_on_the_results": {"doubts": ["With 4 and 6 Zn a learned potential gave a lower structure that came too near its periodic image, such as an endless chain, so a larger cell may hold a lower and longer shape.", "The program questioned the state or energy of the lone adatom in r²SCAN+rVV10 (lower_energy_magnetic_state) and the clean slab in r²SCAN+rVV10 (lower_energy_magnetic_state).", "The clean slab is magnetic in r²SCAN+rVV10, which may be an artefact, and the energies there include whatever of that magnetism the metal quenches."]}, "run_times": ["relaxations with a learned potential, and not DFT, 5 runs (70 atoms): 1 to 31 s each on one shared H100.", "search for a cluster's structures on the learned potential PET-MAD-S v1.6.0 (70 atoms): 1,052 s on 8 vCPUs (AMD EPYC).", "search for a cluster's structures on the learned potential PET-OMat-S v1.0.0 (70 atoms): 246 s on 8 vCPUs (Intel Xeon).", "PBEsol points of a first look at a cluster, in the DFT code, 5 runs (70 atoms): 9 to 11 s each on one H100.", "PBEsol points of a first look at a cluster (first steps chosen on PET-MAD-S v1.6.0, corrected to them), in the DFT code, 6 runs (70 atoms): 17 to 22 s each on one H100.", "PBEsol points of a first look at a cluster (first steps chosen on PET-OMat-S v1.0.0, corrected to them), in the DFT code, 8 runs (70 atoms): 14 to 22 s each on one H100.", "PBEsol points that relax a cluster, in the DFT code (70 atoms): 8 s on one H100.", "PBEsol points that relax a cluster (first steps chosen on PET-OMat-S v1.0.0, corrected to them), in the DFT code (70 atoms): 47 s on one H100.", "PBEsol points that relax a cluster, with the search for lower states (first steps chosen on PET-MAD-S v1.6.0, corrected to them), in the DFT code (70 atoms): 29 s on one H100.", "PBEsol points that relax a cluster, with the search for lower states (first steps chosen on PET-OMat-S v1.0.0, corrected to them), in the DFT code (70 atoms): 24 s on one H100.", "r²SCAN+rVV10 points that relax a cluster, with the search for lower states (first steps chosen on PET-MAD-S v1.6.0, corrected to them), in the DFT code (70 atoms): 53 s on one H100.", "RPBE points that relax a cluster, with the search for lower states (first steps chosen on PET-MAD-S v1.6.0, corrected to them), in the DFT code (70 atoms): 41 s on one H100.", "PBEsol single points of a cluster lifted off its slab, with the search for lower states, in the DFT code, 2 runs (6 atoms): 8 to 9 s each on one H100.", "r²SCAN+rVV10 points that relax a cluster, with the search for lower states (first steps chosen on PET-OMat-S v1.0.0, corrected to them), in the DFT code (70 atoms): 56 s on one H100.", "RPBE points that relax a cluster, with the search for lower states (first steps chosen on PET-OMat-S v1.0.0, corrected to them), in the DFT code (70 atoms): 26 s on one H100."]}